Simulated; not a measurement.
{"material": "amorphous Ge₃₀As₁₀Se₆₀", "family": "chalcogenide glasses", "design": {"Ge": 30, "As": 10, "Sb": 0, "Si": 0, "Ga": 0, "chalcogens": {"Se": 100}}, "nominal_atomic_percent": {"Ge": 30, "As": 10, "Se": 60.0}, "method": "One small cell of this glass, which a learned potential quenched from the melt. r²SCAN-D3 in the DFT code relaxed the atoms without spin, in a cell whose volume the potential had set, and HSE06 was run on the result. A gap lies between a cell's highest filled and lowest empty levels at Γ. The gap without tail states leaves about four orbitals per hundred atoms out of each band. The formation energy is from the elements' crystals, with no correction. The quench is many orders of magnitude faster than any real melt's, and the glass has no hydrogen or pores, so a deposited film may be denser or lighter. This composition may crystallise or unmix when it is really melted. In tests r²SCAN-D3 lowered the potential's resting cells by 20 to 75 meV/atom, so the potential's structures are approximate.", "check_against_measurements": "None of these values has been checked against measurements.", "atoms_in_the_cell": {"As": 8, "Ge": 24, "Se": 48}, "shows_crystalline_order": false, "formation_energy_ev_per_atom": -0.149, "r2scan_gap_ev": 0.474, "r2scan_gap_without_tail_states_ev": 1.844, "hse06_gap_ev": 0.796, "hse06_gap_without_tail_states_ev": 2.365, "relaxation": {"converged": true, "steps": 27, "energy_change_ev": -2.596, "largest_force_left_ev_per_angstrom": 0.047}, "structure_from_the_learned_potential": {"cubic_cell_side_angstrom": 13.438, "positions_angstrom": {"As": [[12.952, 2.458, 0.681], [3.622, 9.685, 11.3], [11.737, 3.842, 7.846], [0.619, 3.027, 8.483], [12.386, 6.239, 7.679], [1.783, 9.763, 8.094], [8.667, 9.491, 9.568], [6.621, 12.92, 7.894]], "Ge": [[3.71, 11.573, 3.047], [6.464, 3.405, 1.014], [9.367, 6.047, 9.271], [3.892, 11.641, 12.81], [1.597, 13.18, 1.71], [1.05, 4.852, 11.58], [6.535, 8.196, 9.759], [10.149, 10.662, 4.322], [8.661, 1.816, 11.971], [5.773, 6.001, 3.551], [1.874, 13.137, 7.371], [0.805, 7.851, 11.024], [3.971, 2.125, 12.062], [4.847, 0.135, 9.523], [5.21, 12.903, 5.866], [10.13, 10.526, 0.616], [9.125, 11.302, 11.253], [8.557, 0.573, 5.282], [8.76, 7.87, 2.61], [5.684, 6.333, 7.212], [12.144, 7.366, 4.074], [0.025, 5.895, 0.966], [9.271, 2.151, 1.848], [2.902, 5.126, 4.852]], "Se": [[0.238, 7.843, 2.273], [3.687, 0.485, 2.555], [13.34, 5.811, 5.5], [5.524, 8.324, 11.914], [2.175, 6.205, 9.994], [10.056, 6.244, 3.767], [0.93, 11.179, 6.411], [10.09, 6.762, 7.147], [9.996, 2.09, 4.109], [9.856, 12.193, 6.136], [2.061, 4.852, 0.301], [9.832, 7.804, 10.813], [7.963, 11.142, 13.33], [7.257, 1.094, 1.006], [3.863, 7.261, 4.211], [5.645, 3.963, 12.342], [5.517, 13.224, 11.84], [1.44, 11.02, 2.688], [12.09, 4.275, 2.013], [6.646, 0.017, 4.021], [8.612, 4.364, 1.298], [10.443, 4.007, 9.878], [9.027, 0.03, 10.298], [13.343, 9.495, 9.537], [10.245, 8.169, 0.801], [7.235, 5.974, 5.441], [4.986, 10.64, 1.288], [5.156, 8.575, 7.849], [1.968, 8.825, 12.843], [8.038, 9.701, 3.907], [2.91, 12.113, 9.251], [3.863, 4.831, 7.12], [7.56, 1.593, 7.236], [13.302, 0.836, 7.914], [3.386, 1.021, 6.109], [11.347, 11.017, 12.091], [12.55, 6.344, 12.111], [1.784, 12.89, 12.8], [4.447, 10.768, 5.16], [6.917, 5.74, 9.348], [5.046, 3.788, 2.919], [11.855, 9.347, 5.343], [6.682, 7.141, 1.674], [0.422, 2.693, 10.858], [10.755, 1.308, 0.121], [11.037, 11.768, 2.421], [13.342, 1.106, 2.612], [4.202, 2.372, 9.595]]}}, "structure_relaxed_by_dft": {"cubic_cell_side_angstrom": 13.438, "positions_angstrom": {"As": [[0.073, 3.124, 0.571], [3.316, 9.754, 11.038], [11.295, 3.725, 7.981], [0.272, 3.041, 8.455], [11.999, 6.079, 8.156], [1.566, 9.598, 7.755], [8.861, 9.164, 9.817], [6.597, 12.883, 7.983]], "Ge": [[3.696, 11.625, 2.898], [6.897, 3.286, 0.985], [8.888, 5.778, 9.484], [3.62, 11.668, 12.591], [1.849, 0.099, 1.575], [0.876, 4.98, 11.376], [6.443, 8.452, 9.596], [10.204, 10.566, 4.542], [9.126, 1.493, 12.29], [5.901, 5.968, 3.286], [1.9, 13.065, 7.209], [0.518, 7.922, 10.749], [4.158, 2.148, 12.115], [4.629, 0.271, 9.373], [5.252, 12.922, 5.871], [10.367, 10.521, 0.882], [9.115, 11.009, 11.568], [8.639, 0.493, 5.4], [9.097, 7.701, 2.747], [5.386, 6.652, 6.922], [12.196, 7.229, 4.649], [0.061, 6.639, 1.012], [9.659, 1.919, 1.924], [2.415, 5.765, 4.217]], "Se": [[0.724, 7.727, 3.42], [4.14, 0.41, 2.15], [13.031, 5.506, 6.034], [5.407, 8.745, 11.709], [1.939, 6.26, 9.686], [10.245, 6.042, 3.982], [0.744, 11.197, 6.264], [9.735, 6.761, 7.537], [10.185, 1.922, 4.259], [9.795, 12.049, 6.329], [1.941, 4.845, 0.099], [9.038, 7.306, 11.331], [8.098, 10.772, 0.288], [7.613, 0.936, 1.07], [3.997, 7.306, 3.154], [6.162, 3.625, 12.242], [5.359, 13.141, 11.729], [1.325, 11.693, 2.944], [12.271, 4.631, 1.921], [6.741, 0.102, 4.085], [9.087, 4.152, 1.277], [9.883, 3.7, 10.011], [8.899, 13.118, 10.559], [13.081, 9.523, 9.292], [10.791, 8.209, 1.188], [7.079, 6.095, 5.376], [4.375, 10.347, 1.015], [5.169, 8.947, 7.645], [1.717, 8.788, 12.606], [8.181, 9.55, 3.882], [3.111, 11.81, 8.864], [3.388, 5.554, 6.591], [7.784, 1.451, 7.409], [13.329, 0.748, 7.942], [3.381, 1.018, 5.958], [11.434, 10.882, 12.253], [12.351, 6.351, 11.613], [1.589, 12.947, 12.723], [4.553, 10.8, 4.936], [6.408, 5.982, 9.193], [5.388, 3.685, 2.802], [11.624, 9.166, 5.868], [7.216, 6.93, 1.535], [0.279, 2.764, 10.841], [11.133, 0.904, 0.388], [11.104, 11.823, 2.731], [0.801, 1.996, 2.501], [4.184, 2.581, 9.647]]}}, "run_times": ["a learned potential's quench at 0.5 K/ps in LAMMPS, 4 melts to a run, 4 runs (400 atoms): 6,588 to 7,970 s each on 4 vCPUs (AMD EPYC).", "a learned potential's quench of 6 small cells in LAMMPS (80 atoms): 235 s on 4 vCPUs (AMD EPYC).", "r²SCAN-D3 relaxation, 6 runs (80 atoms): 114 to 341 s each on 16 vCPUs (AMD EPYC).", "r²SCAN-D3 single point, 6 runs (80 atoms): 14 to 31 s each on 16 vCPUs (AMD EPYC, Intel Xeon).", "HSE06 single point, 6 runs (80 atoms): 30 to 87 s each on 16 vCPUs (AMD EPYC, Intel Xeon)."]}